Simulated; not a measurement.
{"material": "I4₁/a NbO₂(100) on P6₃/mmc Sc₂O₂S(0001)", "family": "junctions of semiconductors and insulators", "design": {"substrate": "Sc2O2S", "film": "NbO2", "fit": 1}, "method": "One abrupt interface between two stoichiometric slabs in vacuum, at 0 K, with the film strained to the substrate. Indices are on the axes of each space group's standard setting. Each crystal was relaxed beforehand in r²SCAN+rVV10 in VASP. The learned potential PET-MAD ranked its faces and endings, and with D3 chose the arrangement, and but for magnetic metals and some other magnets set the film's thinning and inner displacements and each slab's far face, which DFT holds as they are. r²SCAN+rVV10 in our DFT code (PAW, 480 eV, dipole correction) relaxed up to 6 Å on each side of the interface, and the same atoms of each slab alone, for up to three pairs of endings. The values are those of the pair with the highest work of separation less the cost of its two cuts, which is the potential's less what the bare slabs gain in DFT. Band edges are those of the unstrained bulk crystals in HSE06, plus any spin–orbit shift from r²SCAN in VASP, lined up by the atoms' potentials in each slab's middle, and followed to the interface along any field there.", "check_against_measurements": {"summary": "The valence offsets were compared with published measurements on 103 pairs, whatever face was measured, and the conduction offsets on 40, many of them derived from measured gaps. They were 0.91 and 0.93 eV off (root mean square). Half of the valence offsets were within 0.38 eV, but 19 missed by over 1 eV, and the worst by 3.9 eV. Sorted afterwards, those with a face that is said to be made neutral by a partly filled plane, or with a warning of a field, did no better than predicting no change, and those with a gap of over 6 eV were about 1.2 eV off. The work and the dipole are unchecked. About a fifth of the library was added after this comparison: most of its magnets, ordered alloys and semimetals, every crystal of over 24 atoms, and those with Pr, Nd or a noble gas.", "properties": {"valence offset": {"bar": "missed, with a mean error in a change of 0.92 eV, against a bar of 0.35 and 1.76 for predicting no change", "least_change_taken_as_resolved": "0.95 eV"}, "conduction offset": {"bar": "missed, with a mean error in a change of 0.70 eV, against a bar of 0.35 and 1.42 for predicting no change", "least_change_taken_as_resolved": "0.95 eV"}}}, "known_limit": "Our DFT code often warns that a k-mesh, which is shifted off Γ, lacks the crystal's symmetry. For 107 bulk crystals with that warning, the HSE06 gaps were within 0.1 eV of VASP's. Its effect on the slabs is untested.", "warnings": ["Only those faces of NbO₂ that have small cells were tried, so it may have one of lower energy.", "Nothing tests how far the two crystals would react in time, or whether this interface could be grown. Other faces, endings or oxygen contents can give very different values."], "caution": "Some of these results are doubtful; see the notes after them.", "substrate": {"formula": "Sc2O2S", "space_group": "P6_3/mmc", "lattice_lengths_A": [3.527, 3.527, 12.538], "face": "(0001)", "cells_in_the_ending": 1, "outer_planes_before_relaxing": "O, Sc at 0.5 Å, S at 2.3 Å", "on_the_relaxed_bare_face": "each element's outermost atom lies at a depth of 0.0 Å for O, 0.6 Å for Sc and 2.4 Å for S", "hse06_gap_eV": 3.24, "r2scan_rvv10_gap_without_spin_orbit_coupling_eV": 2.39, "spin_orbit_coupling_included": false, "bare_ionisation_energy_eV": 5.94, "bare_electron_affinity_eV": 2.7}, "film": {"formula": "NbO2", "space_group": "I4_1/a", "lattice_lengths_A": [13.685, 13.685, 5.986], "face": "(100)", "cells_in_the_ending": 1, "outer_planes_before_relaxing": "O₄, Nb₈O₈ at 1.5 Å, O₄ at 3.0 Å", "on_the_relaxed_bare_face": "each element's outermost atom lies at a depth of 0.0 Å for O and 1.1 Å for Nb", "note": "The lattice lengths are the unstrained crystal's, and the bare levels the strained film's.", "hse06_gap_eV": 1.52, "r2scan_rvv10_gap_without_spin_orbit_coupling_eV": 0.72, "spin_orbit_coupling_included": true, "bare_ionisation_energy_eV": 4.79, "bare_electron_affinity_eV": 3.28}, "fit": "1 cell of NbO₂(100) on 8 of Sc₂O₂S(0001), with [001] along [1-100], in 86.2 Å² and 312 atoms; the film is strained by +3.1% and +2.1% in the plane and −1.7% along its normal", "values": {"valence_offset_eV": 1.29, "conduction_offset_eV": -0.43, "work_of_separation_J_per_m2": 0.91, "shortest_distance_across_A": 1.99, "interface_dipole_eV": 0.15, "alignment": "straddling (type I), with the lower conduction edge in NbO₂ and the higher valence edge in NbO₂"}, "standard_errors": {}, "definitions": {"valence_offset_eV": "The film's valence edge less the substrate's.", "conduction_offset_eV": "The film's conduction edge less the substrate's.", "work_of_separation_J_per_m2": "The energy to part the interface into two relaxed slabs, with the film still strained.", "shortest_distance_across_A": "The shortest distance between an atom of the substrate and one of the film.", "interface_dipole_eV": "How far joining raises the film's levels against the substrate's, from where a common vacuum level puts them."}, "search": ["the learned potential PET-MAD, with D3's dispersion, relaxed 32 placings of 2 pairs of endings, and has a work of separation of 0.98 J/m² for this one", "Sc₂O₂S ends, before relaxing and in one cell of its face, in O, Sc at 0.5 Å, S at 2.3 Å", "NbO₂ ends, before relaxing and in one cell of its face, in O₄, Nb₈O₈ at 1.5 Å, O₄ at 3.0 Å"], "other_endings": ["in the same DFT with NbO₂ ending in another arrangement of the same planes, which ranks 0.16 J/m² behind: valence offset +1.49 eV, conduction offset −0.23 eV, dipole +0.35 eV and work of separation 0.75 J/m², with a bare ionisation energy of 4.79 eV for NbO₂ and O–Sc nearest across (its joined cell's furthest atom, of O, moved 0.94 Å; less sure, for a field in a slab, next to no gap in the joined cell and states deep in a bare slab's gap)"], "bonding": "shortest distance across 1.99 Å (O–Sc, the film's atom first); contacts within 1.17 times their covalent radii and 0.7 Å of both atoms' shortest: O–Sc 5.8 per nm² at 1.99–2.73 Å, Nb–O 4.6 per nm² at 2.09–2.21 Å, Nb–Sc 2.3 per nm² at 3.61–3.75 Å", "structure": {"cell_A": [[0.0, 6.11, 0.0], [-14.11, 0.0, 0.0], [0.0, 0.0, 57.6]], "symbols": "O Sc S Sc O O Sc S Sc O O Sc S Sc O O Sc S Sc O O Sc S Sc O O Sc S Sc O O Sc S Sc O O Sc S Sc O O Sc S Sc O O Sc S Sc O O Sc S Sc O O Sc S Sc O O Sc S Sc O O Sc S Sc O O Sc S Sc O O Sc S Sc O O Sc S Sc O O Sc S Sc O O Sc S Sc O O Sc S Sc O O Sc S Sc O O Sc S Sc O O Sc S Sc O O Sc S Sc O O O O O Nb Nb O O O O Nb Nb O O Nb Nb O O Nb Nb O O O O O O O O Nb Nb O O Nb Nb O O Nb Nb O O O O Nb Nb O O O O O O O O Nb Nb O O O O Nb Nb O O Nb Nb O O Nb Nb O O O O O O O O Nb Nb Nb Nb O O O O Nb Nb O O O O Nb Nb O O O O O O O O Nb Nb O O O O Nb Nb O O Nb Nb O O Nb Nb O O O O O O O O Nb Nb O O Nb Nb O O Nb Nb O O O O Nb Nb O O O O O O O O Nb Nb O O O O Nb Nb O O Nb Nb O O Nb Nb O O O O O O O O Nb Nb O O Nb Nb O O Nb Nb O O O O Nb Nb O O O O", "substrate_atoms": 120, "positions_from_the_learned_potential_A": [[-10.58, 2.04, 6.52], [-8.82, 1.02, 7.09], [-10.59, 6.11, 8.88], [-8.82, 1.02, 10.66], [-10.59, 2.04, 11.18], [-8.82, 1.02, 12.81], [-10.58, 2.04, 13.33], [-10.58, -0.0, 15.13], [-10.58, 2.04, 16.92], [-8.82, 1.02, 17.44], [-10.59, 2.03, 19.09], [-8.82, 1.02, 19.58], [-10.52, 6.1, 21.46], [-8.83, 1.5, 23.53], [-10.86, 2.15, 23.75], [-12.35, 5.09, 6.52], [-10.59, 4.07, 7.09], [-12.35, 3.05, 8.88], [-10.59, 4.07, 10.66], [-12.35, 5.09, 11.18], [-10.58, 4.07, 12.81], [-12.35, 5.09, 13.33], [-12.35, 3.05, 15.13], [-12.35, 5.09, 16.92], [-10.58, 4.07, 17.44], [-12.35, 5.11, 19.09], [-10.57, 4.08, 19.55], [-12.35, 3.13, 21.32], [-10.69, 4.07, 23.11], [-12.32, 5.36, 24.02], [-7.06, 2.04, 6.52], [-5.3, 1.02, 7.09], [-7.06, 6.11, 8.88], [-5.29, 1.02, 10.66], [-7.06, 2.04, 11.18], [-5.29, 1.02, 12.81], [-7.05, 2.04, 13.33], [-7.05, -0.0, 15.13], [-7.05, 2.04, 16.92], [-5.29, 1.02, 17.44], [-7.04, 2.03, 19.09], [-5.29, 1.01, 19.55], [-7.12, 6.1, 21.47], [-5.29, 1.06, 22.98], [-6.78, 2.15, 23.76], [-8.82, 5.09, 6.52], [-7.06, 4.07, 7.09], [-8.82, 3.05, 8.88], [-7.06, 4.07, 10.66], [-8.82, 5.09, 11.18], [-7.05, 4.07, 12.81], [-8.82, 5.09, 13.33], [-8.82, 3.05, 15.13], [-8.82, 5.09, 16.92], [-7.05, 4.07, 17.44], [-8.82, 5.1, 19.08], [-7.06, 4.08, 19.56], [-8.82, 3.01, 21.33], [-6.97, 4.05, 23.1], [-8.85, 4.12, 23.83], [-3.53, 2.04, 6.52], [-1.77, 1.02, 7.09], [-3.53, 6.11, 8.88], [-1.77, 1.02, 10.66], [-3.53, 2.04, 11.18], [-1.76, 1.02, 12.81], [-3.53, 2.04, 13.33], [-3.53, -0.0, 15.13], [-3.53, 2.04, 16.92], [-1.76, 1.02, 17.44], [-3.54, 2.02, 19.09], [-1.77, 1.02, 19.59], [-3.46, 6.08, 21.47], [-1.74, 1.47, 23.51], [-3.76, 2.13, 23.7], [-5.29, 5.09, 6.52], [-3.53, 4.07, 7.09], [-5.3, 3.05, 8.88], [-3.53, 4.07, 10.66], [-5.3, 5.09, 11.18], [-3.53, 4.07, 12.81], [-5.29, 5.09, 13.33], [-5.29, 3.05, 15.13], [-5.29, 5.09, 16.92], [-3.53, 4.07, 17.44], [-5.29, 5.11, 19.09], [-3.52, 4.08, 19.56], [-5.29, 3.11, 21.32], [-3.6, 4.03, 23.12], [-5.3, 5.23, 23.96], [-0.0, 2.04, 6.52], [-12.35, 1.02, 7.09], [-0.0, 6.11, 8.88], [-12.35, 1.02, 10.66], [-0.0, 2.04, 11.18], [-12.35, 1.02, 12.81], [-0.0, 2.04, 13.33], [0.0, 0.0, 15.13], [-0.0, 2.04, 16.92], [-12.35, 1.02, 17.44], [-14.1, 2.02, 19.09], [-12.35, 1.01, 19.54], [-0.07, 6.09, 21.49], [-12.34, 1.08, 22.93], [-13.83, 2.13, 23.75], [-1.77, 5.09, 6.52], [-0.0, 4.07, 7.09], [-1.77, 3.05, 8.88], [-0.0, 4.07, 10.66], [-1.77, 5.09, 11.18], [-0.0, 4.07, 12.81], [-1.76, 5.09, 13.33], [-1.76, 3.05, 15.13], [-1.76, 5.09, 16.92], [-0.0, 4.07, 17.44], [-1.76, 5.1, 19.09], [-0.02, 4.08, 19.56], [-1.76, 3.01, 21.34], [-13.96, 4.05, 23.17], [-1.71, 4.1, 23.86], [-5.21, 2.55, 51.08], [-12.27, 2.53, 51.08], [-5.22, 5.59, 51.04], [-12.27, 5.59, 51.05], [-1.68, 5.34, 49.63], [-8.74, 5.84, 49.62], [-10.2, 1.06, 50.04], [-3.14, 4.01, 50.03], [-0.22, 4.01, 50.03], [-7.28, 1.07, 50.02], [-5.43, 4.05, 49.93], [-12.49, 1.02, 49.93], [-0.32, 1.03, 49.89], [-7.37, 4.03, 49.89], [-4.99, 1.03, 49.93], [-12.05, 4.04, 49.94], [-10.11, 4.02, 49.92], [-3.06, 1.05, 49.93], [-8.74, 2.36, 49.48], [-1.69, 2.72, 49.48], [-5.2, 5.6, 48.51], [-12.26, 5.58, 48.51], [-5.24, 2.51, 48.5], [-12.29, 2.56, 48.5], [-1.81, 5.88, 47.85], [-8.84, 5.3, 47.84], [-1.76, 2.46, 47.66], [-8.82, 2.62, 47.66], [-12.4, 5.85, 46.52], [-5.35, 5.34, 46.52], [-10.99, 4.06, 46.45], [-3.94, 1.01, 46.44], [-2.04, 0.91, 46.29], [-9.1, 4.16, 46.28], [-6.77, 0.96, 46.5], [-13.82, 4.1, 46.51], [-1.67, 4.24, 46.51], [-8.72, 0.83, 46.52], [-6.87, 4.03, 46.44], [-13.92, 1.04, 46.46], [-10.79, 1.06, 46.48], [-3.73, 4.02, 46.48], [-5.33, 2.7, 46.36], [-12.39, 2.39, 46.36], [-1.73, 2.52, 45.1], [-8.78, 2.56, 45.1], [-1.71, 5.68, 44.91], [-8.8, 5.52, 44.92], [-12.29, 5.5, 44.59], [-5.21, 5.67, 44.58], [-12.29, 2.56, 44.4], [-5.23, 2.51, 44.4], [-8.72, 2.34, 43.18], [-1.69, 2.73, 43.18], [-3.26, 4.03, 43.06], [-10.31, 1.04, 43.07], [-7.19, 1.02, 43.07], [-0.13, 4.03, 43.06], [-12.41, 0.83, 43.08], [-5.37, 4.23, 43.06], [-7.28, 4.09, 43.06], [-0.21, 0.96, 43.05], [-12.07, 4.2, 43.08], [-5.0, 0.87, 43.08], [-3.11, 0.99, 43.06], [-10.17, 4.07, 43.07], [-1.66, 5.36, 42.94], [-8.74, 5.81, 42.93], [-12.27, 2.55, 41.75], [-5.24, 2.51, 41.75], [-12.28, 5.49, 41.57], [-5.22, 5.7, 41.57], [-8.78, 2.64, 41.2], [-1.72, 2.43, 41.2], [-8.8, 5.58, 41.02], [-1.73, 5.62, 41.03], [-5.3, 2.78, 39.84], [-12.33, 2.33, 39.84], [-9.01, 3.93, 39.69], [-1.96, 1.15, 39.69], [-3.85, 1.02, 39.71], [-10.9, 4.06, 39.7], [-13.79, 4.04, 39.71], [-6.75, 1.05, 39.72], [-8.66, 1.19, 39.7], [-1.59, 3.89, 39.71], [-13.88, 1.0, 39.71], [-6.83, 4.1, 39.71], [-3.7, 4.09, 39.72], [-10.76, 0.98, 39.71], [-12.35, 5.81, 39.59], [-5.28, 5.41, 39.6], [-8.78, 5.57, 38.38], [-1.73, 5.62, 38.37], [-8.77, 2.63, 38.19], [-1.74, 2.46, 38.19], [-5.24, 2.44, 37.86], [-12.27, 2.61, 37.85], [-5.23, 5.61, 37.67], [-12.29, 5.57, 37.67], [-1.67, 5.39, 36.45], [-8.74, 5.78, 36.45], [-10.31, 0.98, 36.33], [-3.25, 4.09, 36.34], [-0.13, 4.07, 36.34], [-7.18, 0.97, 36.34], [-5.36, 3.88, 36.35], [-12.43, 1.18, 36.34], [-0.22, 1.03, 36.33], [-7.26, 4.01, 36.33], [-5.02, 1.15, 36.35], [-12.06, 3.93, 36.36], [-10.16, 4.05, 36.34], [-3.12, 1.01, 36.34], [-8.71, 2.31, 36.21], [-1.69, 2.76, 36.21], [-5.21, 5.6, 35.02], [-12.29, 5.56, 35.02], [-5.23, 2.43, 34.84], [-12.28, 2.64, 34.85], [-1.73, 5.7, 34.48], [-8.78, 5.49, 34.48], [-1.74, 2.52, 34.3], [-8.79, 2.56, 34.3], [-12.36, 5.83, 33.11], [-5.28, 5.38, 33.11], [-10.91, 4.08, 32.99], [-3.85, 1.0, 32.98], [-1.95, 0.88, 32.97], [-9.02, 4.2, 32.96], [-6.74, 0.98, 32.99], [-13.81, 4.1, 32.99], [-1.61, 4.25, 32.98], [-8.65, 0.83, 32.98], [-6.83, 4.05, 32.98], [-13.88, 1.04, 32.99], [-10.76, 1.04, 32.99], [-3.71, 4.04, 32.98], [-5.29, 2.75, 32.87], [-12.33, 2.36, 32.87], [-1.73, 2.52, 31.65], [-8.78, 2.56, 31.65], [-1.71, 5.68, 31.46], [-8.8, 5.52, 31.47], [-12.29, 5.5, 31.14], [-5.21, 5.67, 31.13], [-12.29, 2.56, 30.95], [-5.23, 2.51, 30.94], [-8.77, 2.37, 29.66], [-1.69, 2.69, 29.71], [-3.26, 4.02, 29.66], [-10.37, 1.04, 29.6], [-7.15, 1.03, 29.55], [-0.13, 3.99, 29.64], [-12.42, 0.78, 29.6], [-5.41, 4.23, 29.67], [-7.33, 4.11, 29.66], [-0.24, 0.97, 29.54], [-12.11, 4.19, 29.62], [-5.11, 0.82, 29.58], [-3.07, 0.97, 29.25], [-10.19, 4.07, 29.64], [-1.67, 5.3, 29.57], [-8.77, 5.8, 29.53], [-12.31, 2.54, 28.18], [-5.25, 2.66, 28.22], [-12.31, 5.44, 28.06], [-5.24, 5.5, 28.09], [-8.81, 2.79, 27.72], [-1.69, 2.76, 27.66], [-8.84, 5.39, 27.58], [-1.68, 5.39, 27.56], [-5.32, 2.68, 26.38], [-12.34, 2.33, 26.32], [-3.99, 1.01, 26.37], [-10.93, 4.06, 25.95], [-8.98, 4.21, 25.91], [-2.1, 1.06, 26.8], [-13.77, 4.05, 25.9], [-6.66, 0.99, 26.43], [-8.59, 1.09, 26.76], [-1.61, 4.15, 25.9], [-13.86, 0.99, 26.46], [-6.86, 4.04, 26.01], [-3.76, 4.01, 25.96], [-10.81, 0.99, 26.46], [-12.34, 5.81, 26.1], [-5.31, 5.34, 26.11], [-8.81, 6.04, 25.12], [-1.84, 6.02, 25.17], [-8.85, 2.38, 25.35], [-1.77, 2.3, 25.36]], "relaxed_positions_A": [[-10.58, 2.04, 6.52], [-8.82, 1.02, 7.09], [-10.59, 6.11, 8.88], [-8.82, 1.02, 10.66], [-10.59, 2.04, 11.18], [-8.82, 1.02, 12.81], [-10.58, 2.04, 13.33], [-10.58, 0.0, 15.13], [-10.58, 2.04, 16.92], [-8.82, 1.02, 17.44], [-10.6, 2.03, 19.07], [-8.82, 1.02, 19.61], [-10.53, 6.11, 21.45], [-8.85, 1.53, 23.6], [-10.88, 2.19, 23.75], [-12.35, 5.09, 6.52], [-10.59, 4.07, 7.09], [-12.35, 3.05, 8.88], [-10.59, 4.07, 10.66], [-12.35, 5.09, 11.18], [-10.58, 4.07, 12.81], [-12.35, 5.09, 13.33], [-12.35, 3.05, 15.13], [-12.35, 5.09, 16.92], [-10.58, 4.07, 17.44], [-12.35, 5.11, 19.07], [-10.57, 4.08, 19.58], [-12.34, 3.14, 21.32], [-10.7, 4.1, 23.16], [-12.33, 5.37, 24.0], [-7.06, 2.04, 6.52], [-5.3, 1.02, 7.09], [-7.06, 6.11, 8.88], [-5.29, 1.02, 10.66], [-7.06, 2.04, 11.18], [-5.29, 1.02, 12.81], [-7.05, 2.04, 13.33], [-7.05, 0.0, 15.13], [-7.05, 2.04, 16.92], [-5.29, 1.02, 17.44], [-7.04, 2.02, 19.07], [-5.29, 1.01, 19.58], [-7.1, 6.1, 21.45], [-5.29, 1.05, 23.03], [-6.81, 2.15, 23.74], [-8.82, 5.09, 6.52], [-7.06, 4.07, 7.09], [-8.82, 3.05, 8.88], [-7.06, 4.07, 10.66], [-8.82, 5.09, 11.18], [-7.05, 4.07, 12.81], [-8.82, 5.09, 13.33], [-8.82, 3.05, 15.13], [-8.82, 5.09, 16.92], [-7.05, 4.07, 17.44], [-8.82, 5.1, 19.07], [-7.07, 4.07, 19.58], [-8.82, 3.02, 21.32], [-6.97, 4.06, 23.13], [-8.84, 4.13, 23.81], [-3.53, 2.04, 6.52], [-1.77, 1.02, 7.09], [-3.53, 6.11, 8.88], [-1.77, 1.02, 10.66], [-3.53, 2.04, 11.18], [-1.76, 1.02, 12.81], [-3.53, 2.04, 13.33], [-3.53, 0.0, 15.13], [-3.53, 2.04, 16.92], [-1.76, 1.02, 17.44], [-3.54, 2.02, 19.07], [-1.77, 1.02, 19.61], [-3.48, 6.1, 21.45], [-1.75, 1.46, 23.56], [-3.76, 2.15, 23.72], [-5.29, 5.09, 6.52], [-3.53, 4.07, 7.09], [-5.3, 3.05, 8.88], [-3.53, 4.07, 10.66], [-5.3, 5.09, 11.18], [-3.53, 4.07, 12.81], [-5.29, 5.09, 13.33], [-5.29, 3.05, 15.13], [-5.29, 5.09, 16.92], [-3.53, 4.07, 17.44], [-5.29, 5.1, 19.07], [-3.52, 4.07, 19.58], [-5.29, 3.1, 21.32], [-3.6, 4.05, 23.12], [-5.27, 5.23, 23.94], [-0.0, 2.04, 6.52], [-12.35, 1.02, 7.09], [-0.0, 6.11, 8.88], [-12.35, 1.02, 10.66], [-0.0, 2.04, 11.18], [-12.35, 1.02, 12.81], [0.0, 2.04, 13.33], [0.0, 0.0, 15.13], [0.0, 2.04, 16.92], [-12.35, 1.02, 17.44], [-14.1, 2.02, 19.07], [-12.35, 1.01, 19.57], [-0.05, 6.1, 21.45], [-12.35, 1.1, 22.97], [-13.86, 2.15, 23.71], [-1.77, 5.09, 6.52], [-0.0, 4.07, 7.09], [-1.77, 3.05, 8.88], [-0.0, 4.07, 10.66], [-1.77, 5.09, 11.18], [0.0, 4.07, 12.81], [-1.76, 5.09, 13.33], [-1.76, 3.05, 15.13], [-1.76, 5.09, 16.92], [0.0, 4.07, 17.44], [-1.76, 5.1, 19.07], [-0.01, 4.08, 19.58], [-1.76, 3.02, 21.32], [-13.98, 4.08, 23.18], [-1.73, 4.18, 23.82], [-5.21, 2.59, 51.09], [-12.26, 2.57, 51.1], [-5.22, 5.64, 51.06], [-12.26, 5.64, 51.06], [-1.67, 5.39, 49.64], [-8.73, 5.89, 49.64], [-10.19, 1.1, 50.05], [-3.14, 4.06, 50.05], [-0.21, 4.05, 50.04], [-7.27, 1.11, 50.04], [-5.43, 4.09, 49.94], [-12.48, 1.07, 49.95], [-0.31, 1.07, 49.9], [-7.36, 4.08, 49.9], [-4.99, 1.08, 49.95], [-12.04, 4.09, 49.95], [-10.1, 4.06, 49.94], [-3.05, 1.1, 49.94], [-8.74, 2.41, 49.49], [-1.68, 2.76, 49.49], [-5.19, 5.65, 48.52], [-12.25, 5.62, 48.52], [-5.23, 2.56, 48.51], [-12.28, 2.6, 48.51], [-1.8, 5.92, 47.86], [-8.84, 5.35, 47.86], [-1.75, 2.5, 47.67], [-8.81, 2.67, 47.67], [-12.39, 5.9, 46.53], [-5.34, 5.38, 46.53], [-10.99, 4.11, 46.46], [-3.93, 1.06, 46.45], [-2.03, 0.96, 46.3], [-9.09, 4.21, 46.29], [-6.76, 1.01, 46.51], [-13.82, 4.15, 46.52], [-1.66, 4.29, 46.52], [-8.71, 0.88, 46.53], [-6.86, 4.08, 46.45], [-13.92, 1.09, 46.47], [-10.78, 1.1, 46.49], [-3.73, 4.06, 46.49], [-5.32, 2.74, 46.37], [-12.38, 2.43, 46.37], [-1.72, 2.56, 45.11], [-8.78, 2.61, 45.11], [-1.71, 5.73, 44.93], [-8.79, 5.56, 44.93], [-12.28, 5.54, 44.6], [-5.21, 5.71, 44.59], [-12.28, 2.6, 44.41], [-5.22, 2.56, 44.41], [-8.72, 2.38, 43.19], [-1.68, 2.78, 43.19], [-3.25, 4.08, 43.07], [-10.3, 1.08, 43.08], [-7.18, 1.06, 43.08], [-0.12, 4.07, 43.07], [-12.4, 0.87, 43.09], [-5.37, 4.28, 43.08], [-7.27, 4.13, 43.07], [-0.2, 1.0, 43.07], [-12.06, 4.25, 43.09], [-5.0, 0.92, 43.1], [-3.1, 1.04, 43.07], [-10.16, 4.12, 43.08], [-1.65, 5.41, 42.95], [-8.73, 5.86, 42.94], [-12.26, 2.59, 41.76], [-5.23, 2.56, 41.76], [-12.28, 5.54, 41.58], [-5.22, 5.74, 41.59], [-8.77, 2.69, 41.22], [-1.71, 2.48, 41.21], [-8.79, 5.62, 41.03], [-1.72, 5.66, 41.04], [-5.29, 2.82, 39.85], [-12.33, 2.38, 39.85], [-9.0, 3.98, 39.7], [-1.95, 1.2, 39.7], [-3.84, 1.07, 39.73], [-10.89, 4.1, 39.72], [-13.79, 4.08, 39.72], [-6.75, 1.09, 39.73], [-8.66, 1.24, 39.71], [-1.58, 3.93, 39.72], [-13.87, 1.05, 39.72], [-6.82, 4.15, 39.72], [-3.69, 4.14, 39.73], [-10.75, 1.03, 39.72], [-12.34, 5.85, 39.61], [-5.27, 5.46, 39.61], [-8.77, 5.62, 38.39], [-1.72, 5.67, 38.39], [-8.76, 2.68, 38.2], [-1.74, 2.51, 38.2], [-5.23, 2.49, 37.88], [-12.26, 2.66, 37.86], [-5.22, 5.66, 37.69], [-12.28, 5.61, 37.68], [-1.66, 5.44, 36.47], [-8.73, 5.83, 36.47], [-10.31, 1.03, 36.35], [-3.24, 4.14, 36.35], [-0.13, 4.12, 36.35], [-7.18, 1.02, 36.35], [-5.35, 3.93, 36.36], [-12.42, 1.23, 36.35], [-0.21, 1.08, 36.34], [-7.25, 4.06, 36.34], [-5.01, 1.19, 36.37], [-12.05, 3.97, 36.37], [-10.16, 4.09, 36.35], [-3.11, 1.06, 36.35], [-8.71, 2.35, 36.22], [-1.68, 2.81, 36.22], [-5.2, 5.65, 35.04], [-12.28, 5.61, 35.03], [-5.22, 2.48, 34.85], [-12.27, 2.69, 34.86], [-1.72, 5.75, 34.49], [-8.77, 5.54, 34.49], [-1.74, 2.57, 34.31], [-8.78, 2.61, 34.31], [-12.35, 5.88, 33.12], [-5.27, 5.43, 33.13], [-10.9, 4.12, 33.0], [-3.84, 1.05, 32.99], [-1.94, 0.93, 32.98], [-9.01, 4.25, 32.98], [-6.73, 1.03, 33.0], [-13.8, 4.15, 33.01], [-1.6, 4.29, 32.99], [-8.64, 0.88, 32.99], [-6.82, 4.1, 32.99], [-13.87, 1.09, 33.0], [-10.75, 1.08, 33.0], [-3.7, 4.09, 32.99], [-5.29, 2.8, 32.88], [-12.33, 2.4, 32.88], [-1.72, 2.56, 31.66], [-8.78, 2.61, 31.66], [-1.71, 5.73, 31.47], [-8.79, 5.56, 31.48], [-12.28, 5.54, 31.15], [-5.21, 5.71, 31.14], [-12.28, 2.6, 30.96], [-5.22, 2.56, 30.96], [-8.8, 2.39, 29.65], [-1.72, 2.71, 29.74], [-3.26, 4.08, 29.68], [-10.43, 1.1, 29.63], [-7.12, 1.08, 29.59], [-0.16, 4.03, 29.64], [-12.43, 0.87, 29.62], [-5.45, 4.26, 29.69], [-7.32, 4.14, 29.66], [-0.28, 1.04, 29.56], [-12.13, 4.25, 29.62], [-5.17, 0.89, 29.59], [-3.07, 1.05, 29.31], [-10.25, 4.11, 29.61], [-1.69, 5.35, 29.58], [-8.82, 5.87, 29.52], [-12.33, 2.57, 28.21], [-5.25, 2.7, 28.25], [-12.35, 5.54, 28.08], [-5.19, 5.54, 28.14], [-8.76, 2.88, 27.7], [-1.72, 2.85, 27.67], [-8.82, 5.44, 27.57], [-1.69, 5.49, 27.57], [-5.29, 2.75, 26.37], [-12.33, 2.42, 26.33], [-3.95, 1.03, 26.38], [-10.93, 4.12, 25.95], [-8.94, 4.27, 25.93], [-2.09, 1.16, 26.82], [-13.73, 4.09, 25.9], [-6.64, 1.01, 26.43], [-8.53, 1.15, 26.81], [-1.63, 4.24, 25.91], [-13.81, 1.05, 26.47], [-6.87, 4.09, 26.01], [-3.69, 4.08, 26.05], [-10.85, 1.03, 26.49], [-12.34, 5.86, 26.1], [-5.29, 5.37, 26.14], [-8.83, 6.09, 25.11], [-1.78, 6.1, 25.16], [-8.89, 2.42, 25.38], [-1.74, 2.38, 25.35]], "largest_force_eV_per_A": 0.073}, "notes_on_the_results": {"warnings": ["Alone, the slab of NbO₂ has states deep in its gap, as a face that isn't fully reconstructed does. Its bare levels, the dipole and the work may therefore be far from a real surface's, and so may the line-up where the crystals hardly bond.", "The joined cell has next to no gap in r²SCAN, so the offsets depend on how the states there are filled."]}, "run_times": ["structure search with the learned potential PET-MAD and D3 (312 atoms): 764 s on 16 vCPUs (Intel Xeon).", "r²SCAN+rVV10 potentials and edges of a bulk crystal in our DFT code, 2 runs (10 to 48 atoms): 7 to 22 s each on 16 vCPUs (AMD EPYC, Intel Xeon).", "HSE06 band edges of a bulk crystal in our DFT code (10 atoms): 10 s on 16 vCPUs (AMD EPYC).", "HSE06 band edges of a bulk crystal in our DFT code (48 atoms): 22 s on 60 vCPUs (AMD EPYC).", "r²SCAN+rVV10 relaxation of a slab in our DFT code, 2 runs (312 atoms): 1,415 to 1,738 s each on 60 vCPUs (AMD EPYC).", "r²SCAN+rVV10 single point of a slab in our DFT code, 2 runs (312 atoms): 325 to 404 s each on 60 vCPUs (AMD EPYC, Intel Xeon).", "r²SCAN+rVV10 relaxation of a slab in our DFT code, 3 runs (120 to 192 atoms): 172 to 2,106 s each on 16 vCPUs (Intel Xeon).", "r²SCAN+rVV10 single point of a slab in our DFT code, 3 runs (120 to 192 atoms): 141 to 505 s each on 16 vCPUs (Intel Xeon)."]}